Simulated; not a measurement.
{"property": "how strain changes a point defect's energies", "host": "rutile GeO2", "formula": "GeO2", "defect": "As on a site of Ge paired with a vacancy of O", "symbol": "As_Ge–v_O", "method": "Plane-wave PAW DFT, in a supercell of 144 sites with one k-point away from Γ, Gaussian smearing of 0.01 eV and no symmetry, at 0 K and without vibrations, dispersion or spin–orbit coupling. Each charge starts from its own lowest site, structure and spin, which a search of many sites, rebonded shapes and random moves had found in r²SCAN and HSE06, without strain and with an older build. HSE06 relaxed the atoms to 0.005 eV/Å without strain, and to 0.01 at each strain of the series. DD-r²SCAN and r²SCAN each moved the atoms again, without strain. Each method has its own lattice and elastic constants, and its cutoff's middle is 510 eV in HSE06, 570 eV in DD-r²SCAN and 570 eV in r²SCAN. DD-r²SCAN is a dielectric-dependent global hybrid on r²SCAN, whose 24.9% of exact exchange is the inverse of r²SCAN's optical permittivity. G₀W₀ gives only the slope of the host's gap, on r²SCAN's orbitals and lattice and among 4×4×4 k-points, and warned that its gap or screening isn't converged. Each relaxed cell was searched for lower electronic states. A strained one starts from the unstrained structure and magnetic order, so another form may come lower under strain. Dipoles come from the stress less the perfect supercell's, averaged over the defect's own symmetry. Charged formation energies have Kumagai and Oba's correction, with r²SCAN's static permittivity and its slope in the strain. Their dipoles take the band edge's own slope, in place of the program's estimated offset.", "known_error": "Against measurements, and as a share of their mean size, HSE06 missed the volumes of 12 dopants in Si, Ge, GaAs and diamond by 20% on average, the pressure shifts of 16 levels in Si, Ge, GaAs and InP by 19%, and the traceless dipoles of 6 defects in Si and diamond by 26%, with every clear sign right. Most of those levels' shifts are largely the band's own. No other host was checked, and so no oxide or nitride.", "definitions": "Strain and stress are positive in tension. The conventional cell's a lies along x and its b in the plane of x and y, and tensors are listed as xx, yy, zz, yz, xz and xy. The elastic dipole is minus the formation energy's slope in the strain, with the atoms' chemical potentials fixed. The relaxation volume is that energy's slope in the pressure, where 1 Å³ is 6.24 meV/GPa. It's the crystal's change of volume at a fixed number of sites. An atom's listed neighbours are only its nearest, and may leave out bonds that are over about a tenth longer. So these volumes and the series leave out the new site that a vacancy's atom may take elsewhere, which its formation volume and enthalpy would include. A charged defect's values depend on where its electrons go, and have the Fermi level tied to the valence band's top unless they name the conduction band. Where a strain splits either edge, dipoles and slopes take its mean, while the series takes the highest valence state and the lowest conduction one. Under biaxial strain the crystal is a film on the named plane with a free face, and under uniaxial stress a bar along the named direction with free sides, both by linear elasticity. The values hold only for the printed form and its copies under the host's symmetry. Any form on an unlike site or along an unlike bond wasn't strained, though it can lie close in energy and have slopes of the other sign.", "notes": ["At the charge +3: In the search this pair lay above its separated parts at every Fermi level, so it isn't bound, and would last only while they can't move."], "host_crystal": {"space_group": "P4_2/mnm", "a_b_c_Å": {"HSE06": [4.408, 4.408, 2.861], "DD-r²SCAN": [4.369, 4.369, 2.844], "r²SCAN": [4.412, 4.412, 2.87]}, "volume_per_atom_Å3": {"HSE06": 9.27, "DD-r²SCAN": 9.05, "r²SCAN": 9.31}, "bulk_modulus_GPa": {"HSE06": 244, "DD-r²SCAN": 274, "r²SCAN": 241}, "elastic_constants_in_HSE06_GPa": {"C11": 330, "C12": 179, "C13": 183, "C33": 603, "C44": 158, "C66": 261}, "band_gap_eV": {"HSE06": 3.85, "DD-r²SCAN": 5.43, "r²SCAN": 2.5}, "gap_under_pressure_meV_per_GPa": {"HSE06": 52.8, "DD-r²SCAN": 52.1, "r²SCAN": 51.4, "G₀W₀": 64.3}, "dipole_to_add_per_unit_charge_for_the_conduction_band_in_HSE06_eV": [11.6, 11.6, 20.1, 0.0, 0.0, 0.0]}, "states": [{"charge": 3, "net_spin_μB": 0, "structure_in_HSE06": {"point_group_within_0.1_Å": "mm2", "in_words": "One As has 5 O at 1.70 to 1.79 Å, and lies 0.27 Å from a site of Ge, which in the perfect crystal has 6 neighbours at a mean 1.88 Å. A site of O, which in the perfect crystal has 3 neighbours at a mean 1.89 Å, is empty, with 2 Ge at 2.10 Å and 1 As at 2.17 Å from its middle.", "nearest_atoms_Å": ["As -0.77 0.77 0.00", "O -1.97 1.97 0.00", "O -1.35 -0.29 -1.33", "O 0.29 1.35 -1.33", "O -1.35 -0.29 1.33", "O 0.29 1.35 1.33", "Ge 1.74 -1.74 1.59", "Ge 1.74 -1.74 -1.59"]}, "Bader_charges_and_volumes_in_HSE06": "As +2.93 e and 7.1 Å³; the perfect host's Ge +2.64 e and 5.9 Å³; the perfect host's O -1.32 e and 11.0 Å³", "elastic_dipole_eV": {"HSE06": [8.5, 8.5, 6.3, 0.0, 0.0, -5.3], "DD-r²SCAN": [7.7, 7.7, 6.8, 0.0, 0.0, -5.4], "r²SCAN": [7.9, 7.9, 6.7, 0.0, 0.0, -4.7]}, "relaxation_volume_Å3": {"HSE06": 5.4, "DD-r²SCAN": 4.4, "r²SCAN": 5.1}, "relaxation_volume_with_the_Fermi_level_at_the_conduction_band_Å3": {"HSE06": 30.7, "DD-r²SCAN": 29.5, "r²SCAN": 29.8}, "slopes_of_the_formation_energy": {"meV_per_%_of_biaxial_strain": {"(0 0 1)": {"HSE06": -132, "DD-r²SCAN": -112, "r²SCAN": -116}}, "meV_per_%_of_strain_under_uniaxial_stress": {"[1 0 0]": {"HSE06": -36, "DD-r²SCAN": -29, "r²SCAN": -31}}}}, {"charge": 1, "net_spin_μB": 0, "structure_in_HSE06": {"point_group_within_0.1_Å": "m", "in_words": "One As has 5 O at 1.88 to 2.04 Å, and lies 0.19 Å from a site of Ge, which in the perfect crystal has 6 neighbours at a mean 1.89 Å. A site of O, which in the perfect crystal has 3 neighbours at a mean 1.88 Å, is empty, with 1 As at 1.73 Å and 2 Ge at 2.09 to 2.13 Å from its middle.", "nearest_atoms_Å": ["As -0.36 0.36 -0.70", "O -1.27 1.27 -2.07", "O 0.40 -0.40 -2.25", "O -1.89 -0.89 -0.76", "O 0.89 1.89 -0.76", "O -1.38 1.38 0.75", "Ge -0.65 0.65 2.23", "Ge 1.87 -1.87 0.68"]}, "Bader_charges_and_volumes_in_HSE06": "As +1.94 e and 11.9 Å³", "elastic_dipole_eV": {"HSE06": [6.8, 6.8, 3.0, 4.8, -4.8, -3.6], "DD-r²SCAN": [6.2, 6.2, 1.8, 4.9, -4.9, -3.6], "r²SCAN": [6.5, 6.5, 2.9, 4.6, -4.6, -3.2]}, "relaxation_volume_Å3": {"HSE06": 4.1, "DD-r²SCAN": 3.2, "r²SCAN": 3.9}, "relaxation_volume_with_the_Fermi_level_at_the_conduction_band_Å3": {"HSE06": 12.6, "DD-r²SCAN": 11.6, "r²SCAN": 12.2}, "slopes_of_the_formation_energy": {"meV_per_%_of_biaxial_strain": {"(0 0 1)": {"HSE06": -119, "DD-r²SCAN": -113, "r²SCAN": -112}}, "meV_per_%_of_strain_under_uniaxial_stress": {"[1 0 0]": {"HSE06": -33, "DD-r²SCAN": -30, "r²SCAN": -30}}}}, {"charge": -1, "net_spin_μB": 0, "structure_in_HSE06": {"point_group_within_0.1_Å": "mm2", "in_words": "One As has 5 O at 1.92 to 2.01 Å, and lies on a site of Ge, which in the perfect crystal has 6 neighbours at a mean 1.89 Å. A site of O, which in the perfect crystal has 3 neighbours at a mean 1.88 Å, is empty, with 2 Ge at 1.77 Å and 1 As at 1.85 Å from its middle.", "nearest_atoms_Å": ["As -0.65 -0.65 0.00", "Ge 1.50 1.50 1.30", "Ge 1.50 1.50 -1.30", "O -2.01 -2.01 0.00", "O -1.64 0.15 -1.55", "O -1.64 0.15 1.55", "O 0.15 -1.64 -1.55", "O 0.15 -1.64 1.55"]}, "Bader_charges_and_volumes_in_HSE06": "As +1.86 e and 11.4 Å³", "elastic_dipole_eV": {"HSE06": [10.3, 10.3, 10.5, 0.0, 0.0, -1.7], "DD-r²SCAN": [10.9, 10.9, 9.7, 0.0, 0.0, -1.6], "r²SCAN": [10.4, 10.4, 10.9, 0.0, 0.0, -2.0]}, "relaxation_volume_Å3": {"HSE06": 6.8, "DD-r²SCAN": 6.3, "r²SCAN": 7.0}, "relaxation_volume_with_the_Fermi_level_at_the_conduction_band_Å3": {"HSE06": -1.7, "DD-r²SCAN": -2.1, "r²SCAN": -1.3}, "slopes_of_the_formation_energy": {"meV_per_%_of_biaxial_strain": {"(0 0 1)": {"HSE06": -143, "DD-r²SCAN": -159, "r²SCAN": -141}}, "meV_per_%_of_strain_under_uniaxial_stress": {"[1 0 0]": {"HSE06": -39, "DD-r²SCAN": -42, "r²SCAN": -37}}}}], "levels": [{"transition": "(+3/+1)", "notes": ["These charges' lowest forms are different centres, on unlike sites, along unlike axes or with their parts exchanged. So this level and its shifts hold only if the defect can move from one to the other."], "above_the_valence_band_eV": {"HSE06": 1.53, "DD-r²SCAN": 2.16, "r²SCAN": 0.56}, "growth_of_its_distance_from_the_valence_band_meV_per_GPa": {"HSE06": -4, "DD-r²SCAN": -4, "r²SCAN": -4}, "growth_of_its_distance_from_the_conduction_band_meV_per_GPa": {"HSE06": 57, "DD-r²SCAN": 56, "r²SCAN": 55}}, {"transition": "(+1/-1)", "notes": ["These charges' lowest forms are different centres, on unlike sites, along unlike axes or with their parts exchanged. So this level and its shifts hold only if the defect can move from one to the other.", "In r²SCAN it lies outside the gap."], "above_the_valence_band_eV": {"HSE06": 3.65, "DD-r²SCAN": 4.41, "r²SCAN": 2.65}, "growth_of_its_distance_from_the_valence_band_meV_per_GPa": {"HSE06": 8, "DD-r²SCAN": 10, "r²SCAN": 9}, "growth_of_its_distance_from_the_conduction_band_meV_per_GPa": {"HSE06": 44, "DD-r²SCAN": 43, "r²SCAN": 42}}], "agreement_of_the_methods": "Each of the defect's volumes and slopes has 3 methods. Of the 15 that aren't close to zero, they agree on every sign, and their range is a median 11% of the largest size. They agree on the order of the charges' volumes.", "series_in_HSE06": {"hydrostatic_pressure": {"volume_change_%": [-1.5, 0.0, 1.5], "pressure_GPa": [3.84, 0.0, -3.49], "band_gap_eV": [4.052, 3.854, 3.665], "charge_+3": {"change_in_formation_energy_meV": [111, 0, -133], "the_same_at_the_conduction_band_meV": [706, 0, -699], "mean_distance_from_As_to_its_5_nearest_O_Å": [1.767, 1.772, 1.777], "mean_distance_from_an_empty_site_of_O_to_its_neighbours_Å": [2.11, 2.122, 2.134]}, "charge_+1": {"change_in_formation_energy_meV": [85, 0, -104], "the_same_at_the_conduction_band_meV": [283, 0, -292], "mean_distance_from_As_to_its_5_nearest_O_Å": [1.939, 1.951, 1.964], "mean_distance_from_an_empty_site_of_O_to_its_neighbours_Å": [1.956, 1.982, 2.009]}, "charge_-1": {"change_in_formation_energy_meV": [153, 0, -158], "mean_distance_from_As_to_its_5_nearest_O_Å": [1.982, 1.99, 1.997], "mean_distance_from_an_empty_site_of_O_to_its_neighbours_Å": [1.777, 1.798, 1.819]}, "(+3/+1)_between_different_centres_above_the_valence_band_eV": [1.517, 1.531, 1.545], "(+1/-1)_between_different_centres_above_the_valence_band_eV": [3.682, 3.648, 3.621]}, "biaxial_strain_on_(0 0 1)": {"strain_%": [-2.0, -1.0, 0.0, 1.0, 2.0], "stress_GPa": [-8.97, -4.23, 0.0, 3.73, 6.98], "volume_change_per_unit_strain": 1.39, "band_gap_eV": [4.126, 3.977, 3.854, 3.756, 3.685], "rise_of_the_valence_top_beyond_its_mean_slope_meV": [-15, -4, 0, -4, -15], "charge_+3": {"change_in_formation_energy_meV": [135, 96, 0, -156, -368], "the_same_at_the_conduction_band_meV": [952, 466, 0, -449, -874], "mean_distance_from_As_to_its_5_nearest_O_Å": [1.767, 1.77, 1.772, 1.773, 1.774], "mean_distance_from_an_empty_site_of_O_to_its_neighbours_Å": [2.103, 2.114, 2.122, 2.129, 2.135]}, "charge_+1": {"change_in_formation_energy_meV": [186, 107, 0, -129, -277], "the_same_at_the_conduction_band_meV": [459, 230, 0, -227, -445], "mean_distance_from_As_to_its_5_nearest_O_Å": [1.934, 1.943, 1.951, 1.96, 1.968], "mean_distance_from_an_empty_site_of_O_to_its_neighbours_Å": [1.937, 1.961, 1.982, 2.002, 2.021]}, "charge_-1": {"change_in_formation_energy_meV": [301, 148, 0, -140, -271], "mean_distance_from_As_to_its_5_nearest_O_Å": [1.983, 1.986, 1.99, 1.993, 1.996], "mean_distance_from_an_empty_site_of_O_to_its_neighbours_Å": [1.765, 1.781, 1.798, 1.814, 1.828]}, "(+3/+1)_between_different_centres_above_the_valence_band_eV": [1.556, 1.536, 1.531, 1.544, 1.577], "(+1/-1)_between_different_centres_above_the_valence_band_eV": [3.705, 3.668, 3.648, 3.643, 3.651]}, "uniaxial_stress_along_[1 0 0]": {"strain_%": [-1.0, 0.0, 1.0], "stress_GPa": [-2.19, 0.0, 2.19], "volume_change_per_unit_strain": 0.38, "band_gap_eV": [3.891, 3.854, 3.829], "rise_of_the_valence_top_beyond_its_mean_slope_meV": [-7, 0, -6], "charge_+3": {"change_in_formation_energy_meV": [10, 0, -58], "the_same_at_the_conduction_band_meV": [122, 0, -132], "mean_distance_from_As_to_its_5_nearest_O_Å": [1.771, 1.772, 1.772], "mean_distance_from_an_empty_site_of_O_to_its_neighbours_Å": [2.121, 2.122, 2.124]}, "charge_+1": {"change_in_formation_energy_meV": [23, 0, -42], "the_same_at_the_conduction_band_meV": [60, 0, -66], "mean_distance_from_As_to_its_5_nearest_O_Å": [1.949, 1.951, 1.954], "mean_distance_from_an_empty_site_of_O_to_its_neighbours_Å": [1.977, 1.982, 1.988]}, "charge_-1": {"change_in_formation_energy_meV": [44, 0, -36], "mean_distance_from_As_to_its_5_nearest_O_Å": [1.989, 1.99, 1.991], "mean_distance_from_an_empty_site_of_O_to_its_neighbours_Å": [1.794, 1.798, 1.802]}, "(+3/+1)_between_different_centres_above_the_valence_band_eV": [1.537, 1.531, 1.539], "(+1/-1)_between_different_centres_above_the_valence_band_eV": [3.659, 3.648, 3.651]}}, "run_times": ["HSE06 relaxation and search for lower states of the perfect supercell, in the DFT code (144 atoms): 21 s on one H200.", "HSE06 relaxation and search for lower states, in the DFT code, 3 runs (143 atoms): 480 to 784 s each on 16 vCPUs (AMD EPYC, Intel Xeon).", "HSE06 relaxations and searches for lower states under strain of the perfect supercell, in the DFT code, 2 runs (144 atoms): 35 to 42 s each on one H200.", "HSE06 relaxations and searches for lower states under strain of the perfect supercell, in the DFT code (144 atoms): 75 s on one H100.", "HSE06 relaxations and searches for lower states under strain, in the DFT code, 3 runs (143 atoms): 4,438 to 9,274 s each on 16 vCPUs (AMD EPYC, AMD EPYC 9755).", "DD-r²SCAN relaxation and search for lower states of the perfect supercell, in the DFT code (144 atoms): 28 s on one H200.", "DD-r²SCAN relaxation and search for lower states, in the DFT code, 3 runs (143 atoms): 1,226 to 1,657 s each on 16 vCPUs (AMD EPYC, AMD EPYC 9755, Intel Xeon).", "r²SCAN relaxation and search for lower states of the perfect supercell, in the DFT code (144 atoms): 155 s on 8 vCPUs (Intel Xeon).", "r²SCAN relaxation and search for lower states, in the DFT code, 3 runs (143 atoms): 254 to 418 s each on 8 vCPUs (Intel Xeon)."]}